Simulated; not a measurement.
{"material": "Pnnm Pd₂B(101) on I-42d CuAlS₂(101)", "family": "metals on semiconductors and insulators", "design": {"substrate": "CuAlS2", "film": "Pd2B", "fit": 1}, "method": "One abrupt interface between two stoichiometric slabs in vacuum, at 0 K, with the film strained to the substrate. Indices are on the axes of each space group's standard setting. Each crystal was relaxed beforehand in r²SCAN+rVV10 in VASP. The learned potential PET-MAD ranked its faces and endings, and with D3 chose the arrangement, and but for magnetic metals and some other magnets set the film's thinning and inner displacements and each slab's far face, which DFT holds as they are. r²SCAN+rVV10 in our DFT code (PAW, 480 eV, dipole correction) relaxed up to 6 Å on each side of the interface, and the same atoms of each slab alone, for up to three pairs of endings. The values are those of the pair with the highest work of separation less the cost of its two cuts, which is the potential's less what the bare slabs gain in DFT. Band edges are those of the unstrained bulk crystals in HSE06, plus any spin–orbit shift from r²SCAN in VASP, lined up by the atoms' potentials in each slab's middle, and followed to the interface along any field there.", "check_against_measurements": {"summary": "The barriers were compared with published measurements on 249 pairs, whatever face was measured and with a pair's two barriers related by its measured gap, and were 0.45 eV off for electrons and 0.53 for holes (root mean square), with the largest misses on wide gaps. Their differences between two substrates under one metal beat predicting none, though for electrons only narrowly without the gaps of over 5 eV, but those between two metals on one substrate didn't: they were 0.44 eV off against 0.38, though 70% of those measured at 0.2 eV or more had the right sign. The works were compared with those of 62 pairs, mostly from liquid drops on ceramics or glass and then raised by 28% (the median by which the solid metals' calculated surface energies exceed their liquids' measured surface tensions), and were 0.76 J/m² too high on average, most of all on nitrides, SiC and diamond, and their differences were worse than predicting none (1.04 against 0.54 J/m²). The dipole is unchecked. Where two metals' barriers were calculated to differ by 0.65 eV or more, the measured difference was typically a third of that, so a ranking of metals is the calculation's, and may not hold in real contacts. The 25 electron barriers that were calculated at 0.6 eV or less, with 1.5 eV or more for holes, were 0.5 eV too low on average. About a fifth of the library was added after this comparison: most of its magnets, ordered alloys and semimetals, every crystal of over 24 atoms, and those with Pr, Nd or a noble gas. Eleven electron barriers with those metals, seven of them Cr's, were then 0.77 eV off, or 0.43 without Cr on BN, which was 2.2 eV too low. Three more were stopped unfinished.", "properties": {"electron barrier": {"bar": "missed, with an error in a change of substrate of 0.63 eV, against a bar of 0.40 and 1.31 for predicting no change", "least_change_taken_as_resolved": "0.65 eV"}, "hole barrier": {"bar": "missed, with an error in a change of substrate of 0.80 eV, against a bar of 0.40 and 1.71 for predicting no change", "least_change_taken_as_resolved": "0.8 eV"}}, "failed": {"a barrier's change between two metals on one substrate": "an error of 0.44 eV, against a bar of 0.40 and 0.38 for predicting no change", "work of separation": "an error in a change of 1.04 J/m², against a bar of 0.45 and 0.54 for predicting no change"}}, "known_limit": "Against measurements of liquid metals on crystals with a gap, this method's works of separation did worse than predicting no change. They are those of ideal, clean faces, and can be many times the measured ones, above all on diamond, SiC and nitrides. Our DFT code often warns that a k-mesh, which is shifted off Γ, lacks the crystal's symmetry. For 107 bulk crystals with that warning, the HSE06 gaps were within 0.1 eV of VASP's. Its effect on the slabs is untested.", "warnings": ["Nothing tests how far the two crystals would react in time, or whether this interface could be grown. Other faces, endings or oxygen contents can give very different values."], "caution": "Some of these results are doubtful; see the notes after them.", "substrate": {"formula": "CuAlS2", "space_group": "I-42d", "lattice_lengths_A": [5.277, 5.277, 10.446], "face": "(101)", "cells_in_the_ending": 1, "outer_planes_before_relaxing": "Cu, S at 0.6 Å, Cu at 1.2 Å, S at 1.8 Å", "on_the_relaxed_bare_face": "each element's outermost atom lies at a depth of 0.0 Å for S, 0.5 Å for Cu and 1.9 Å for Al", "hse06_gap_eV": 3.14, "r2scan_rvv10_gap_without_spin_orbit_coupling_eV": 2.24, "spin_orbit_coupling_included": true, "bare_ionisation_energy_eV": 6.24, "bare_electron_affinity_eV": 3.11}, "film": {"formula": "Pd2B", "space_group": "Pnnm", "lattice_lengths_A": [4.702, 5.133, 3.137], "face": "(101)", "cells_in_the_ending": 1, "outer_planes_before_relaxing": "Pd₂, B₂ at 0.7 Å, Pd₂ at 1.3 Å, Pd₂ at 2.6 Å", "on_the_relaxed_bare_face": "each element's outermost atom lies at a depth of 0.0 Å for Pd and 0.2 Å for B", "note": "The lattice lengths are the unstrained crystal's, and the bare levels the strained film's.", "bare_work_function_eV": 5.29}, "fit": "2 cells of Pd₂B(101) on 2 of CuAlS₂(101), with [010] along [010], in 61.8 Å² and 124 atoms; the film is strained by +3.5% and +2.8% in the plane and −3.7% along its normal", "values": {"electron_barrier_eV": 2.05, "hole_barrier_eV": 1.09, "work_of_separation_J_per_m2": 1.28, "shortest_distance_across_A": 1.99, "interface_dipole_eV": 0.13}, "standard_errors": {}, "definitions": {"electron_barrier_eV": "The substrate's conduction edge less the Fermi level.", "hole_barrier_eV": "The Fermi level less the substrate's valence edge.", "work_of_separation_J_per_m2": "The energy to part the interface into two relaxed slabs, with the film still strained.", "shortest_distance_across_A": "The shortest distance between an atom of the substrate and one of the film.", "interface_dipole_eV": "How far joining raises the film's levels against the substrate's, from where a common vacuum level puts them."}, "search": ["the learned potential PET-MAD, with D3's dispersion, relaxed 32 placings of 2 pairs of endings, and has a work of separation of 1.30 J/m² for this one", "CuAlS₂ ends, before relaxing and in one cell of its face, in Cu, S at 0.6 Å, Cu at 1.2 Å, S at 1.8 Å", "Pd₂B ends, before relaxing and in one cell of its face, in Pd₂, B₂ at 0.7 Å, Pd₂ at 1.3 Å, Pd₂ at 2.6 Å"], "other_endings": ["in the same DFT with CuAlS₂ ending in S, Al at 0.6 Å, S at 1.1 Å, Al at 1.7 Å, which ranks 0.17 J/m² behind: electron barrier 2.02 eV, hole barrier 1.11 eV, dipole −0.11 eV and work of separation 1.11 J/m², with a bare ionisation energy of 6.51 eV for CuAlS₂ and B–S nearest across (its joined cell's furthest atom, of Pd, moved 0.57 Å)"], "bonding": "shortest distance across 1.99 Å (B–Cu, the film's atom first); contacts within 1.17 times their covalent radii and 0.7 Å of both atoms' shortest: B–Cu 6.5 per nm² at 1.99–2.32 Å, Pd–S 6.5 per nm² at 2.35–2.85 Å, Pd–Cu 13.0 per nm² at 2.56–2.76 Å", "structure": {"cell_A": [[5.277, 0.0, 0.0], [0.0, 11.704, 0.0], [0.0, 0.0, 43.2]], "symbols": "S Al S Al S Cu S Cu S Al S Al S Cu S Cu S Al S Al S Cu S Cu S Al S Al S Cu S Cu S Al S Al S Cu S Cu S Al S Al S Cu S Cu S Al S Al S Cu S Cu S Al S Al S Cu S Cu Pd Pd B B Pd Pd Pd Pd B B Pd Pd Pd Pd B B Pd Pd Pd Pd B B Pd Pd Pd Pd B B Pd Pd Pd Pd B B Pd Pd Pd Pd B B Pd Pd Pd Pd B B Pd Pd Pd Pd B B Pd Pd Pd Pd B B Pd Pd", "substrate_atoms": 64, "positions_from_the_learned_potential_A": [[1.33, 1.63, 6.63], [2.22, 3.2, 7.79], [1.31, 5.18, 7.56], [0.01, 0.97, 8.27], [4.05, 2.79, 8.97], [0.16, 4.57, 9.43], [1.29, 0.42, 10.08], [2.6, 2.21, 10.63], [1.33, 4.0, 11.31], [2.64, 5.75, 11.86], [3.99, 1.66, 12.45], [5.28, 3.42, 13.03], [3.96, 5.17, 13.59], [2.64, 1.09, 14.21], [1.28, 2.85, 14.8], [2.64, 4.61, 15.39], [3.96, 0.54, 16.01], [5.28, 2.28, 16.57], [3.99, 4.04, 17.16], [5.28, 5.8, 17.74], [1.32, 1.7, 18.3], [2.64, 3.47, 18.92], [1.3, 5.23, 19.5], [0.08, 1.12, 20.17], [3.95, 2.88, 20.67], [0.01, 4.62, 21.25], [1.33, 0.49, 21.99], [2.58, 2.33, 22.4], [1.31, 4.09, 22.97], [5.23, 0.03, 23.98], [3.81, 1.84, 24.18], [4.76, 3.94, 24.44], [3.97, 7.48, 6.63], [4.86, 9.06, 7.79], [3.95, 11.03, 7.56], [2.65, 6.82, 8.27], [1.41, 8.64, 8.97], [2.8, 10.43, 9.43], [3.93, 6.27, 10.08], [5.24, 8.06, 10.63], [3.97, 9.86, 11.31], [5.28, 11.61, 11.86], [1.35, 7.52, 12.45], [2.64, 9.28, 13.03], [1.32, 11.02, 13.59], [5.28, 6.94, 14.21], [3.92, 8.71, 14.8], [5.28, 10.47, 15.39], [1.32, 6.39, 16.01], [2.64, 8.13, 16.57], [1.35, 9.89, 17.16], [2.64, 11.66, 17.74], [3.96, 7.55, 18.3], [5.28, 9.32, 18.92], [3.95, 11.11, 19.5], [2.7, 6.93, 20.14], [1.42, 8.79, 20.59], [2.69, 10.52, 21.29], [4.04, 6.38, 21.91], [0.14, 8.14, 22.31], [4.16, 9.94, 22.94], [3.59, 6.22, 24.29], [1.55, 7.37, 23.81], [3.05, 8.87, 24.58], [3.98, 2.53, 36.57], [2.92, 11.31, 36.57], [2.13, 1.49, 36.29], [4.78, 10.27, 36.29], [0.33, 0.41, 35.72], [1.3, 9.18, 35.71], [4.03, 10.18, 34.29], [2.89, 1.4, 34.29], [2.14, 9.17, 33.79], [4.77, 0.39, 33.79], [0.32, 2.23, 33.17], [1.32, 11.01, 33.17], [3.95, 0.3, 31.86], [2.96, 9.08, 31.85], [2.13, 10.95, 31.26], [4.77, 2.17, 31.26], [0.32, 9.9, 30.66], [1.31, 1.12, 30.66], [3.92, 2.15, 29.35], [2.89, 10.87, 29.31], [2.14, 1.02, 28.67], [4.74, 9.87, 28.78], [0.22, 0.07, 28.2], [1.26, 8.76, 28.22], [4.0, 9.83, 26.83], [3.03, 1.13, 26.76], [2.1, 3.03, 26.36], [4.9, 11.59, 26.15], [0.43, 1.86, 25.86], [1.47, 10.67, 25.91], [3.98, 8.38, 36.57], [2.92, 5.45, 36.57], [2.13, 7.34, 36.29], [4.78, 4.41, 36.29], [0.33, 6.26, 35.72], [1.3, 3.33, 35.71], [4.03, 4.32, 34.29], [2.89, 7.25, 34.29], [2.14, 3.31, 33.79], [4.77, 6.24, 33.79], [0.32, 8.08, 33.17], [1.32, 5.16, 33.17], [3.95, 6.15, 31.86], [2.96, 3.23, 31.85], [2.13, 5.1, 31.26], [4.77, 8.03, 31.26], [0.32, 4.05, 30.66], [1.31, 6.98, 30.66], [3.92, 7.99, 29.36], [2.94, 5.05, 29.34], [2.09, 6.88, 28.72], [4.78, 4.04, 28.77], [0.27, 5.88, 28.09], [1.33, 2.95, 28.26], [3.93, 3.98, 26.86], [3.04, 6.94, 26.86], [2.1, 8.76, 26.34], [4.74, 5.7, 25.93], [0.25, 7.66, 25.74], [1.51, 4.86, 25.74]], "relaxed_positions_A": [[1.33, 1.63, 6.63], [2.22, 3.2, 7.79], [1.31, 5.18, 7.56], [0.01, 0.97, 8.27], [4.05, 2.79, 8.97], [0.16, 4.57, 9.43], [1.29, 0.42, 10.08], [2.6, 2.21, 10.63], [1.33, 4.0, 11.31], [2.64, 5.75, 11.86], [3.99, 1.66, 12.45], [5.28, 3.42, 13.03], [3.96, 5.17, 13.59], [2.64, 1.09, 14.21], [1.28, 2.85, 14.8], [2.64, 4.61, 15.39], [3.96, 0.54, 16.01], [5.28, 2.28, 16.57], [3.99, 4.04, 17.16], [5.28, 5.8, 17.74], [1.32, 1.7, 18.3], [2.64, 3.47, 18.92], [1.29, 5.23, 19.5], [0.07, 1.11, 20.17], [3.94, 2.87, 20.69], [-0.01, 4.61, 21.24], [1.33, 0.48, 22.0], [2.58, 2.32, 22.42], [1.29, 4.08, 22.96], [5.25, 0.0, 24.06], [3.83, 1.84, 24.21], [4.73, 3.96, 24.46], [3.97, 7.48, 6.63], [4.86, 9.06, 7.79], [3.95, 11.03, 7.56], [2.65, 6.82, 8.27], [1.41, 8.64, 8.97], [2.8, 10.43, 9.43], [3.93, 6.27, 10.08], [5.24, 8.06, 10.63], [3.97, 9.86, 11.31], [5.28, 11.61, 11.86], [1.35, 7.52, 12.45], [2.64, 9.28, 13.03], [1.32, 11.02, 13.59], [5.28, 6.94, 14.21], [3.92, 8.71, 14.8], [5.28, 10.47, 15.39], [1.32, 6.39, 16.01], [2.64, 8.13, 16.57], [1.35, 9.89, 17.16], [2.64, 11.66, 17.74], [3.96, 7.55, 18.3], [5.28, 9.32, 18.92], [3.95, 11.1, 19.51], [2.69, 6.94, 20.14], [1.41, 8.78, 20.6], [2.68, 10.52, 21.29], [4.02, 6.36, 21.92], [0.12, 8.12, 22.31], [4.15, 9.93, 22.94], [3.54, 6.21, 24.33], [1.55, 7.36, 23.82], [3.02, 8.89, 24.61], [4.0, 2.55, 36.6], [2.93, 11.32, 36.6], [2.14, 1.5, 36.32], [4.79, 10.28, 36.32], [0.34, 0.42, 35.75], [1.31, 9.2, 35.74], [4.04, 10.19, 34.32], [2.9, 1.42, 34.32], [2.16, 9.18, 33.82], [4.78, 0.4, 33.82], [0.33, 2.24, 33.2], [1.33, 11.02, 33.2], [3.96, 0.32, 31.89], [2.97, 9.09, 31.88], [2.15, 10.97, 31.29], [4.79, 2.19, 31.29], [0.34, 9.92, 30.69], [1.32, 1.14, 30.69], [3.94, 2.15, 29.37], [2.9, 10.9, 29.33], [2.17, 1.06, 28.7], [4.75, 9.9, 28.82], [0.25, 0.09, 28.22], [1.23, 8.72, 28.24], [4.02, 9.82, 26.85], [3.01, 1.17, 26.74], [2.06, 3.07, 26.34], [4.91, 11.58, 26.2], [0.37, 1.9, 25.93], [1.48, 10.68, 25.99], [4.0, 8.4, 36.6], [2.93, 5.47, 36.6], [2.14, 7.35, 36.32], [4.79, 4.43, 36.32], [0.34, 6.27, 35.75], [1.31, 3.34, 35.74], [4.04, 4.34, 34.32], [2.9, 7.27, 34.32], [2.16, 3.33, 33.82], [4.78, 6.25, 33.82], [0.33, 8.09, 33.2], [1.33, 5.17, 33.2], [3.96, 6.17, 31.89], [2.97, 3.24, 31.88], [2.15, 5.12, 31.29], [4.79, 8.04, 31.29], [0.34, 4.06, 30.69], [1.32, 6.99, 30.69], [3.93, 8.01, 29.39], [2.97, 5.06, 29.39], [2.13, 6.88, 28.78], [4.77, 4.04, 28.79], [0.35, 5.84, 28.07], [1.34, 2.97, 28.27], [3.89, 4.01, 26.88], [3.08, 6.93, 26.91], [2.14, 8.75, 26.39], [4.74, 5.72, 25.97], [0.25, 7.67, 25.75], [1.51, 4.91, 25.68]], "largest_force_eV_per_A": 0.038}, "notes_on_the_results": {"warnings": ["The joined cell has rearranged, moving an atom of Cu in CuAlS₂ by 1.2 Å, and another search could end elsewhere."]}, "run_times": ["structure search with the learned potential PET-MAD and D3 (124 atoms): 346 s on 16 vCPUs (AMD EPYC).", "r²SCAN+rVV10 potentials and edges of a bulk crystal in our DFT code (8 atoms): 6 s on 16 vCPUs (AMD EPYC).", "HSE06 band edges of a bulk crystal in our DFT code (8 atoms): 15 s on 16 vCPUs (AMD EPYC).", "r²SCAN+rVV10 relaxation of a slab in our DFT code, 5 runs (60 to 124 atoms): 52 to 299 s each on 16 vCPUs (AMD EPYC).", "r²SCAN+rVV10 single point of a slab in our DFT code, 5 runs (60 to 124 atoms): 59 to 382 s each on 16 vCPUs (AMD EPYC, Intel Xeon)."]}